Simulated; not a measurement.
{"material": "Fm-3m Ir(110) on I-43d Bi₄Ge₃O₁₂(110)", "family": "metals on semiconductors and insulators", "design": {"substrate": "Bi4Ge3O12", "film": "Ir", "fit": 1}, "method": "One abrupt interface between two stoichiometric slabs in vacuum, at 0 K, with the film strained to the substrate. Indices are on the axes of each space group's standard setting. Each crystal was relaxed beforehand in r²SCAN+rVV10 in VASP. The learned potential PET-MAD ranked its faces and endings, and with D3 chose the arrangement, and but for magnetic metals and some other magnets set the film's thinning and inner displacements and each slab's far face, which DFT holds as they are. r²SCAN+rVV10 in our DFT code (PAW, 480 eV, dipole correction) relaxed up to 6 Å on each side of the interface, and the same atoms of each slab alone, for up to three pairs of endings. The values are those of the pair with the highest work of separation less the cost of its two cuts, which is the potential's less what the bare slabs gain in DFT. Band edges are those of the unstrained bulk crystals in HSE06, plus any spin–orbit shift, lined up by the atoms' potentials in each slab's middle, and followed to the interface along any field there. The spin–orbit shifts of Bi₄Ge₃O₁₂ are HSE06's own, on that build. They're how far the whole zone's edges move, against the mean potential, when the coupling is turned on.", "check_against_measurements": {"summary": "The barriers were compared with published measurements on 249 pairs, whatever face was measured and with a pair's two barriers related by its measured gap, and were 0.45 eV off for electrons and 0.53 for holes (root mean square), with the largest misses on wide gaps. Their differences between two substrates under one metal beat predicting none, though for electrons only narrowly without the gaps of over 5 eV, but those between two metals on one substrate didn't: they were 0.44 eV off against 0.38, though 70% of those measured at 0.2 eV or more had the right sign. The works were compared with those of 62 pairs, mostly from liquid drops on ceramics or glass and then raised by 28% (the median by which the solid metals' calculated surface energies exceed their liquids' measured surface tensions), and were 0.76 J/m² too high on average, most of all on nitrides, SiC and diamond, and their differences were worse than predicting none (1.04 against 0.54 J/m²). The dipole is unchecked. Where two metals' barriers were calculated to differ by 0.65 eV or more, the measured difference was typically a third of that, so a ranking of metals is the calculation's, and may not hold in real contacts. The 25 electron barriers that were calculated at 0.6 eV or less, with 1.5 eV or more for holes, were 0.5 eV too low on average. About a fifth of the library was added after this comparison: most of its magnets, ordered alloys and semimetals, every crystal of over 24 atoms, and those with Pr, Nd or a noble gas. Eleven electron barriers with those metals, seven of them Cr's, were then 0.77 eV off, or 0.43 without Cr on BN, which was 2.2 eV too low. Three more were stopped unfinished.", "properties": {"electron barrier": {"bar": "missed, with an error in a change of substrate of 0.63 eV, against a bar of 0.40 and 1.31 for predicting no change", "least_change_taken_as_resolved": "0.65 eV"}, "hole barrier": {"bar": "missed, with an error in a change of substrate of 0.80 eV, against a bar of 0.40 and 1.71 for predicting no change", "least_change_taken_as_resolved": "0.8 eV"}}, "failed": {"a barrier's change between two metals on one substrate": "an error of 0.44 eV, against a bar of 0.40 and 0.38 for predicting no change", "work of separation": "an error in a change of 1.04 J/m², against a bar of 0.45 and 0.54 for predicting no change"}}, "known_limit": "Against measurements of liquid metals on crystals with a gap, this method's works of separation did worse than predicting no change. They are those of ideal, clean faces, and can be many times the measured ones, above all on diamond, SiC and nitrides.", "warnings": ["Only those faces of Bi₄Ge₃O₁₂ that have small cells were tried, so it may have one of lower energy.", "Nothing tests how far the two crystals would react in time, or whether this interface could be grown. Other faces, endings or oxygen contents can give very different values."], "caution": "Some of these results are doubtful; see the notes after them.", "substrate": {"formula": "Bi4Ge3O12", "space_group": "I-43d", "lattice_lengths_A": [10.468, 10.468, 10.468], "face": "(110)", "cells_in_the_ending": 1, "outer_planes_before_relaxing": "Bi, O₂ at 0.5 Å, GeO₂ at 1.1 Å, BiO at 1.3 Å (the cut goes through a plane of Bi₂, and leaves it partly filled, with Bi)", "on_the_relaxed_bare_face": "each element's outermost atom lies at a depth of 0.0 Å for O, 0.1 Å for Bi and 1.4 Å for Ge", "hse06_gap_eV": 4.44, "r2scan_rvv10_gap_without_spin_orbit_coupling_eV": 4.15, "spin_orbit_coupling_included": true, "bare_ionisation_energy_eV": 7.28, "bare_electron_affinity_eV": 2.84}, "film": {"formula": "Ir", "space_group": "Fm-3m", "lattice_lengths_A": [3.833, 3.833, 3.833], "face": "(110)", "cells_in_the_ending": 1, "outer_planes_before_relaxing": "Ir, Ir at 1.4 Å, Ir at 2.7 Å", "note": "The lattice lengths are the unstrained crystal's, and the bare levels the strained film's.", "bare_work_function_eV": 5.25}, "fit": "8 cells of Ir(110) on 1 of Bi₄Ge₃O₁₂(110), with [1-12] along [1-1-1], in 77.5 Å² and 167 atoms; the film is strained by −3.4% and −3.4% in the plane and +2.7% along its normal", "values": {"electron_barrier_eV": 2.12, "hole_barrier_eV": 2.32, "work_of_separation_J_per_m2": 1.87, "shortest_distance_across_A": 2.0, "interface_dipole_eV": 0.29}, "standard_errors": {}, "definitions": {"electron_barrier_eV": "The substrate's conduction edge less the Fermi level.", "hole_barrier_eV": "The Fermi level less the substrate's valence edge.", "work_of_separation_J_per_m2": "The energy to part the interface into two relaxed slabs, with the film still strained.", "shortest_distance_across_A": "The shortest distance between an atom of the substrate and one of the film.", "interface_dipole_eV": "How far joining raises the film's levels against the substrate's, from where a common vacuum level puts them."}, "search": ["the learned potential PET-MAD, with D3's dispersion, relaxed 32 placings of 2 pairs of endings, and has a work of separation of 1.75 J/m² for this one", "Bi₄Ge₃O₁₂ ends, before relaxing and in one cell of its face, in Bi, O₂ at 0.5 Å, GeO₂ at 1.1 Å, BiO at 1.3 Å (the cut goes through a plane of Bi₂, and leaves it partly filled, with Bi)"], "other_endings": ["in the same DFT with Bi₄Ge₃O₁₂ ending in O, Bi at 0.6 Å, O at 1.0 Å, GeO₂ at 1.7 Å (the cut goes through a plane of GeO₂, and leaves it partly filled, with O), which ranks 0.20 J/m² behind: electron barrier 1.68 eV, hole barrier 2.76 eV, dipole +0.63 eV and work of separation 1.60 J/m², with a bare ionisation energy of 7.38 eV for Bi₄Ge₃O₁₂ and Ir–O nearest across (its joined cell's furthest atom, of O, moved 1.42 Å; less sure, for a rearranged joined cell)"], "bonding": "shortest distance across 2.00 Å (Ir–O, the film's atom first); contacts within 1.17 times their covalent radii and 0.7 Å of both atoms' shortest: Ir–O 6.5 per nm² at 2.00–2.16 Å, Ir–Ge 1.3 per nm² at 2.34 Å, Ir–Bi 3.9 per nm² at 2.76–3.03 Å", "structure": {"cell_A": [[9.066, 0.0, 0.0], [-3.022, 8.547, 0.0], [0.0, 0.0, 44.8]], "symbols": "Bi O O Ge O O Bi O O Ge O O Bi O O Ge O O Bi Bi O O Ge O O Bi O O Ge O O Bi O O Ge O O Bi Bi O O Ge O O Bi O O Ge O O Bi O O Ge O O Bi Bi O O Ge O O Bi O O Ge O O Bi O O Ge O O Bi Bi O O Ge O O Bi O O Ge O O Bi O O Ge O O Bi Ir Ir Ir Ir Ir Ir Ir Ir Ir Ir Ir Ir Ir Ir Ir Ir Ir Ir Ir Ir Ir Ir Ir Ir Ir Ir Ir Ir Ir Ir Ir Ir Ir Ir Ir Ir Ir Ir Ir Ir Ir Ir Ir Ir Ir Ir Ir Ir Ir Ir Ir Ir Ir Ir Ir Ir Ir Ir Ir Ir Ir Ir Ir Ir Ir Ir Ir Ir Ir Ir Ir Ir", "substrate_atoms": 95, "positions_from_the_learned_potential_A": [[5.07, 5.19, 7.27], [3.77, 3.57, 7.47], [-1.29, 8.08, 7.24], [-0.75, 3.34, 8.2], [-0.35, 1.88, 7.49], [6.66, 3.8, 8.23], [0.61, 7.35, 7.88], [4.49, 0.72, 8.14], [3.97, 7.1, 7.75], [3.78, 2.24, 8.61], [0.28, 4.64, 8.59], [2.1, 2.04, 9.11], [0.72, 0.43, 8.8], [4.86, 5.43, 9.38], [2.05, 6.43, 9.75], [3.72, 6.84, 9.47], [-0.5, 7.62, 9.73], [4.61, 2.66, 10.12], [6.15, 4.17, 10.64], [1.54, 4.26, 10.39], [-0.16, 2.74, 10.64], [4.17, 7.86, 10.82], [-0.71, 6.9, 11.31], [6.66, 6.5, 11.5], [0.08, 5.37, 11.59], [5.02, 0.71, 11.58], [6.56, 2.21, 11.98], [4.6, 4.8, 12.01], [-0.76, 2.14, 12.19], [-0.09, 8.08, 12.44], [-0.09, 0.56, 12.59], [5.04, 7.13, 12.8], [2.07, 4.04, 12.84], [3.97, 2.0, 13.0], [3.78, 3.74, 13.12], [2.93, 8.45, 13.4], [-0.56, 3.11, 13.64], [0.51, 4.98, 14.05], [2.02, 0.7, 14.05], [-2.07, 7.38, 14.45], [4.44, 4.18, 14.69], [2.27, 8.01, 14.97], [2.46, 6.27, 15.09], [0.56, 8.31, 15.25], [6.55, 2.85, 15.29], [-1.61, 4.83, 15.5], [1.42, 3.81, 15.66], [-2.27, 6.41, 15.9], [6.14, 0.47, 16.14], [5.09, 6.51, 16.3], [3.53, 4.99, 16.51], [1.6, 1.16, 16.54], [8.11, 2.28, 16.71], [0.76, 2.67, 16.82], [5.48, 3.44, 17.11], [-1.42, 6.92, 17.35], [3.01, 0.0, 17.75], [7.55, 0.0, 17.75], [3.12, 6.92, 18.15], [0.95, 3.44, 18.39], [5.29, 2.67, 18.67], [3.58, 2.28, 18.79], [6.14, 1.16, 18.96], [-1.0, 4.99, 18.99], [0.56, 6.51, 19.2], [1.6, 0.47, 19.36], [2.27, 6.43, 19.62], [5.86, 3.82, 19.85], [2.99, 4.87, 20.07], [2.02, 2.84, 20.2], [5.13, 8.32, 20.29], [-2.13, 6.24, 20.4], [-2.23, 7.99, 20.54], [0.07, 4.3, 20.72], [2.41, 7.44, 21.06], [6.53, 0.68, 21.47], [5.03, 4.84, 21.51], [3.84, 3.05, 22.07], [-1.52, 8.34, 22.12], [-0.6, 3.77, 22.23], [-0.08, 2.11, 22.35], [6.71, 3.73, 22.44], [0.57, 7.09, 23.16], [4.71, 0.65, 23.28], [4.46, 8.13, 23.1], [3.98, 2.21, 23.61], [-0.09, 4.85, 23.51], [2.5, 1.97, 24.55], [0.53, 0.64, 23.88], [5.35, 6.38, 24.73], [2.3, 6.28, 24.4], [3.84, 7.34, 24.57], [-0.83, 7.65, 24.7], [4.87, 3.39, 24.62], [7.17, 3.99, 24.88], [6.2, 5.97, 37.56], [6.96, 3.83, 36.29], [6.2, 5.97, 34.86], [6.96, 3.84, 33.46], [6.2, 5.97, 32.11], [6.95, 3.84, 30.74], [6.22, 5.96, 29.25], [6.96, 3.83, 27.92], [6.14, 5.94, 26.51], [1.67, 5.97, 37.56], [2.42, 3.83, 36.29], [1.67, 5.97, 34.86], [2.42, 3.84, 33.46], [1.67, 5.97, 32.11], [2.43, 3.83, 30.72], [1.66, 5.98, 29.24], [2.44, 3.84, 27.96], [1.74, 6.0, 26.47], [4.69, 3.83, 37.56], [5.45, 1.7, 36.29], [4.69, 3.84, 34.86], [5.44, 1.7, 33.46], [4.69, 3.84, 32.11], [5.43, 1.71, 30.73], [4.7, 3.85, 29.3], [5.44, 1.72, 27.89], [4.6, 3.79, 26.61], [7.71, 1.7, 37.56], [5.45, 8.11, 36.29], [7.71, 1.7, 34.86], [5.44, 8.11, 33.46], [7.71, 1.7, 32.11], [5.45, 8.1, 30.72], [7.7, 1.7, 29.33], [5.45, 8.11, 27.91], [7.76, 1.73, 26.49], [0.16, 3.83, 37.56], [0.91, 1.7, 36.29], [0.16, 3.84, 34.86], [0.91, 1.7, 33.46], [0.16, 3.84, 32.11], [0.92, 1.69, 30.72], [0.15, 3.84, 29.33], [0.9, 1.67, 27.92], [0.25, 3.84, 26.67], [3.18, 1.7, 37.56], [0.91, 8.11, 36.29], [3.18, 1.7, 34.86], [0.91, 8.11, 33.46], [3.18, 1.7, 32.11], [0.91, 8.11, 30.72], [3.19, 1.69, 29.25], [0.92, 8.11, 27.88], [3.09, 1.69, 26.55], [3.18, 8.11, 37.56], [3.94, 5.97, 36.29], [3.18, 8.11, 34.86], [3.93, 5.97, 33.46], [3.18, 8.11, 32.11], [3.94, 5.97, 30.72], [3.17, 8.12, 29.35], [3.94, 5.98, 27.91], [3.22, 8.19, 26.66], [-1.35, 8.11, 37.56], [-0.6, 5.97, 36.29], [-1.35, 8.11, 34.86], [-0.6, 5.97, 33.46], [-1.36, 8.11, 32.11], [-0.6, 5.98, 30.72], [-1.35, 8.09, 29.3], [-0.59, 5.96, 27.85], [-1.34, 8.06, 26.59]], "relaxed_positions_A": [[5.07, 5.19, 7.27], [3.77, 3.57, 7.47], [-1.29, 8.08, 7.24], [-0.75, 3.34, 8.2], [-0.35, 1.88, 7.49], [6.66, 3.8, 8.23], [0.61, 7.35, 7.88], [4.49, 0.72, 8.14], [3.97, 7.1, 7.75], [3.78, 2.24, 8.61], [0.28, 4.64, 8.59], [2.1, 2.04, 9.11], [0.72, 0.43, 8.8], [4.86, 5.43, 9.38], [2.05, 6.43, 9.75], [3.72, 6.84, 9.47], [-0.5, 7.62, 9.73], [4.61, 2.66, 10.12], [6.15, 4.17, 10.64], [1.54, 4.26, 10.39], [-0.16, 2.74, 10.64], [4.17, 7.86, 10.82], [-0.71, 6.9, 11.31], [6.66, 6.5, 11.5], [0.08, 5.37, 11.59], [5.02, 0.71, 11.58], [6.56, 2.21, 11.98], [4.6, 4.8, 12.01], [-0.76, 2.14, 12.19], [-0.09, 8.08, 12.44], [-0.09, 0.56, 12.59], [5.04, 7.13, 12.8], [2.07, 4.04, 12.84], [3.97, 2.0, 13.0], [3.78, 3.74, 13.12], [2.93, 8.45, 13.4], [-0.56, 3.11, 13.64], [0.51, 4.98, 14.05], [2.02, 0.7, 14.05], [-2.07, 7.38, 14.45], [4.44, 4.18, 14.69], [2.27, 8.01, 14.97], [2.46, 6.27, 15.09], [0.56, 8.31, 15.25], [6.55, 2.85, 15.29], [-1.61, 4.83, 15.5], [1.42, 3.81, 15.66], [-2.27, 6.41, 15.9], [6.14, 0.47, 16.14], [5.09, 6.51, 16.3], [3.53, 4.99, 16.51], [1.6, 1.16, 16.54], [8.11, 2.28, 16.71], [0.76, 2.67, 16.82], [5.48, 3.44, 17.11], [-1.42, 6.92, 17.35], [3.01, 0.0, 17.75], [7.55, 0.0, 17.75], [3.12, 6.92, 18.15], [0.95, 3.44, 18.39], [5.29, 2.67, 18.67], [3.58, 2.28, 18.79], [6.14, 1.16, 18.96], [-1.0, 4.99, 18.99], [0.56, 6.51, 19.2], [1.6, 0.47, 19.36], [2.27, 6.43, 19.62], [5.85, 3.84, 19.84], [2.98, 4.87, 20.07], [2.02, 2.85, 20.2], [5.13, 8.31, 20.3], [-2.11, 6.24, 20.39], [-2.23, 7.99, 20.54], [0.06, 4.29, 20.72], [2.4, 7.44, 21.05], [6.52, 0.67, 21.49], [5.04, 4.84, 21.52], [3.84, 3.06, 22.05], [-1.5, 8.35, 22.11], [-0.61, 3.76, 22.22], [-0.06, 2.11, 22.35], [6.7, 3.7, 22.41], [0.56, 7.09, 23.17], [4.71, 0.66, 23.27], [4.42, 8.1, 23.09], [3.98, 2.22, 23.61], [-0.13, 4.85, 23.5], [2.5, 1.96, 24.55], [0.55, 0.63, 23.88], [5.38, 6.4, 24.72], [2.28, 6.28, 24.42], [3.84, 7.32, 24.59], [-0.83, 7.68, 24.7], [4.84, 3.42, 24.61], [7.19, 3.97, 24.9], [6.22, 5.96, 37.55], [6.97, 3.83, 36.28], [6.22, 5.97, 34.86], [6.97, 3.83, 33.46], [6.21, 5.97, 32.11], [6.96, 3.84, 30.73], [6.23, 5.96, 29.25], [6.96, 3.83, 27.91], [6.16, 5.96, 26.52], [1.69, 5.96, 37.55], [2.44, 3.83, 36.28], [1.68, 5.97, 34.86], [2.44, 3.83, 33.46], [1.68, 5.97, 32.11], [2.44, 3.83, 30.72], [1.68, 5.97, 29.24], [2.45, 3.83, 27.95], [1.75, 5.99, 26.49], [4.71, 3.83, 37.55], [5.46, 1.69, 36.28], [4.7, 3.83, 34.86], [5.46, 1.69, 33.46], [4.7, 3.83, 32.11], [5.44, 1.7, 30.73], [4.72, 3.84, 29.32], [5.46, 1.72, 27.91], [4.62, 3.79, 26.6], [7.73, 1.69, 37.55], [5.46, 8.1, 36.28], [7.73, 1.69, 34.86], [5.46, 8.1, 33.46], [7.73, 1.69, 32.11], [5.47, 8.1, 30.72], [7.71, 1.7, 29.33], [5.47, 8.11, 27.91], [7.77, 1.72, 26.54], [0.17, 3.83, 37.55], [0.93, 1.69, 36.28], [0.17, 3.83, 34.86], [0.93, 1.69, 33.46], [0.17, 3.83, 32.11], [0.94, 1.69, 30.72], [0.16, 3.83, 29.34], [0.91, 1.68, 27.93], [0.24, 3.84, 26.67], [3.2, 1.69, 37.55], [0.93, 8.1, 36.28], [3.19, 1.69, 34.86], [0.93, 8.1, 33.46], [3.19, 1.69, 32.11], [0.93, 8.1, 30.73], [3.2, 1.69, 29.25], [0.94, 8.1, 27.89], [3.11, 1.68, 26.56], [3.2, 8.1, 37.55], [3.95, 5.97, 36.28], [3.19, 8.1, 34.86], [3.95, 5.97, 33.46], [3.19, 8.1, 32.11], [3.95, 5.96, 30.71], [3.19, 8.11, 29.35], [3.95, 5.97, 27.9], [3.22, 8.18, 26.67], [-1.34, 8.1, 37.55], [-0.58, 5.97, 36.28], [-1.34, 8.1, 34.86], [-0.58, 5.97, 33.46], [-1.34, 8.1, 32.11], [-0.59, 5.97, 30.72], [-1.33, 8.09, 29.31], [-0.57, 5.96, 27.86], [-1.32, 8.05, 26.61]], "largest_force_eV_per_A": 0.065}, "notes_on_the_results": {"warnings": ["Bi₄Ge₃O₁₂'s bare levels, and so the dipole, are those of its partly filled plane, and may be far from a real surface's. So may the line-up, where the crystals hardly bond.", "The joined cell has rearranged, moving an atom of O in Bi₄Ge₃O₁₂ by 1.5 Å, and another search could end elsewhere.", "Alone, the slab of Bi₄Ge₃O₁₂ has rearranged, moving an atom of Ge by 1.2 Å. Its bare levels are that slab's, and the work is measured against it.", "The comparison with measurements had no search of the whole zone, and took every spin–orbit shift from r²SCAN, so it doesn't test how the edges of Bi₄Ge₃O₁₂ are found here."]}, "run_times": ["structure search with the learned potential PET-MAD and D3 (167 atoms): 611 s on 16 vCPUs (AMD EPYC).", "r²SCAN+rVV10 potentials and edges of a bulk crystal in our DFT code (38 atoms): 28 s on 16 vCPUs (AMD EPYC).", "HSE06 band edges of a bulk crystal in our DFT code (38 atoms): 45 s on 60 vCPUs (AMD EPYC).", "r²SCAN+rVV10 relaxation of a slab in our DFT code, 5 runs (72 to 167 atoms): 25 to 516 s each on 16 vCPUs (AMD EPYC, Intel Xeon).", "r²SCAN+rVV10 single point of a slab in our DFT code, 2 runs (167 atoms): 158 to 220 s each on 60 vCPUs (AMD EPYC).", "r²SCAN+rVV10 single point of a slab in our DFT code, 3 runs (72 to 95 atoms): 40 to 145 s each on 16 vCPUs (Intel Xeon).", "HSE06 band edges of Bi₄Ge₃O₁₂, at listed points and over the zone, in our DFT code (38 atoms): 43 s on 16 vCPUs (AMD EPYC).", "HSE06 band edges of Bi₄Ge₃O₁₂ over the zone, without and with spin–orbit coupling, each started from r²SCAN, in our DFT code (38 atoms): 4,048 s on 16 vCPUs (Intel Xeon)."]}